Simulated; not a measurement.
{"material": "P6₃/mmc Zr₃Al₃C₅(0001) on P6₃/mmc SrCuAs(0001)", "family": "metals on semiconductors and insulators", "design": {"substrate": "SrCuAs", "film": "Zr3Al3C5", "fit": 1}, "method": "One abrupt interface between two stoichiometric slabs in vacuum, at 0 K, with the film strained to the substrate. Indices are on the axes of each space group's standard setting. Each crystal was relaxed beforehand in r²SCAN+rVV10 in VASP. The learned potential PET-MAD ranked its faces and endings, and with D3 chose the arrangement, and but for magnetic metals and some other magnets set the film's thinning and inner displacements and each slab's far face, which DFT holds as they are. r²SCAN+rVV10 in our DFT code (PAW, 480 eV, dipole correction) relaxed up to 6 Å on each side of the interface, and the same atoms of each slab alone, for up to three pairs of endings. The values are those of the pair with the highest work of separation less the cost of its two cuts, which is the potential's less what the bare slabs gain in DFT. Band edges are those of the unstrained bulk crystals in HSE06, plus any spin–orbit shift from r²SCAN in VASP, lined up by the atoms' potentials in each slab's middle, and followed to the interface along any field there.", "check_against_measurements": {"summary": "The barriers were compared with published measurements on 249 pairs, whatever face was measured and with a pair's two barriers related by its measured gap, and were 0.45 eV off for electrons and 0.53 for holes (root mean square), with the largest misses on wide gaps. Their differences between two substrates under one metal beat predicting none, though for electrons only narrowly without the gaps of over 5 eV, but those between two metals on one substrate didn't: they were 0.44 eV off against 0.38, though 70% of those measured at 0.2 eV or more had the right sign. The works were compared with those of 62 pairs, mostly from liquid drops on ceramics or glass and then raised by 28% (the median by which the solid metals' calculated surface energies exceed their liquids' measured surface tensions), and were 0.76 J/m² too high on average, most of all on nitrides, SiC and diamond, and their differences were worse than predicting none (1.04 against 0.54 J/m²). The dipole is unchecked. Where two metals' barriers were calculated to differ by 0.65 eV or more, the measured difference was typically a third of that, so a ranking of metals is the calculation's, and may not hold in real contacts. The 25 electron barriers that were calculated at 0.6 eV or less, with 1.5 eV or more for holes, were 0.5 eV too low on average. About a fifth of the library was added after this comparison: most of its magnets, ordered alloys and semimetals, every crystal of over 24 atoms, and those with Pr, Nd or a noble gas. Eleven electron barriers with those metals, seven of them Cr's, were then 0.77 eV off, or 0.43 without Cr on BN, which was 2.2 eV too low. Three more were stopped unfinished.", "properties": {"electron barrier": {"bar": "missed, with an error in a change of substrate of 0.63 eV, against a bar of 0.40 and 1.31 for predicting no change", "least_change_taken_as_resolved": "0.65 eV"}, "hole barrier": {"bar": "missed, with an error in a change of substrate of 0.80 eV, against a bar of 0.40 and 1.71 for predicting no change", "least_change_taken_as_resolved": "0.8 eV"}}, "failed": {"a barrier's change between two metals on one substrate": "an error of 0.44 eV, against a bar of 0.40 and 0.38 for predicting no change", "work of separation": "an error in a change of 1.04 J/m², against a bar of 0.45 and 0.54 for predicting no change"}}, "known_limit": "Against measurements of liquid metals on crystals with a gap, this method's works of separation did worse than predicting no change. They are those of ideal, clean faces, and can be many times the measured ones, above all on diamond, SiC and nitrides.", "warnings": ["Nothing tests how far the two crystals would react in time, or whether this interface could be grown. Other faces, endings or oxygen contents can give very different values."], "caution": "Some of these results are doubtful; see the notes after them.", "substrate": {"formula": "SrCuAs", "space_group": "P6_3/mmc", "lattice_lengths_A": [4.242, 4.242, 8.512], "face": "(0001)", "cells_in_the_ending": 2, "outer_planes_before_relaxing": "Sr, Cu₂As₂ at 2.1 Å", "on_the_relaxed_bare_face": "each element's outermost atom lies at a depth of 0.0 Å for Sr, 1.7 Å for As and 1.7 Å for Cu", "hse06_gap_eV": 0.52, "r2scan_rvv10_gap_without_spin_orbit_coupling_eV": 0.11, "spin_orbit_coupling_included": true, "bare_ionisation_energy_eV": 2.04, "bare_electron_affinity_eV": 1.52}, "film": {"formula": "Zr3Al3C5", "space_group": "P6_3/mmc", "lattice_lengths_A": [3.344, 3.344, 27.586], "face": "(0001)", "cells_in_the_ending": 1, "outer_planes_before_relaxing": "AlC, Al at 2.0 Å, C at 2.7 Å", "on_the_relaxed_bare_face": "each element's outermost atom lies at a depth of 0.0 Å for Al, 0.3 Å for C and 4.6 Å for Zr", "note": "The lattice lengths are the unstrained crystal's, and the bare levels the strained film's.", "bare_work_function_eV": 3.9}, "fit": "7 cells of Zr₃Al₃C₅(0001) on 4 of SrCuAs(0001), with [1-540] along [11-20], in 62.3 Å² and 149 atoms; the film is strained by −4.1% and −4.1% in the plane and +2.4% along its normal", "values": {"electron_barrier_eV": 0.79, "hole_barrier_eV": -0.26, "work_of_separation_J_per_m2": 1.0, "shortest_distance_across_A": 2.8, "interface_dipole_eV": 1.59}, "standard_errors": {"electron_barrier_eV": 0.26, "hole_barrier_eV": 0.26, "interface_dipole_eV": 0.26}, "definitions": {"electron_barrier_eV": "The substrate's conduction edge less the Fermi level.", "hole_barrier_eV": "The Fermi level less the substrate's valence edge.", "work_of_separation_J_per_m2": "The energy to part the interface into two relaxed slabs, with the film still strained.", "shortest_distance_across_A": "The shortest distance between an atom of the substrate and one of the film.", "interface_dipole_eV": "How far joining raises the film's levels against the substrate's, from where a common vacuum level puts them.", "standard_errors": "Rough allowances for tied endings, a field in a slab, charge in r²SCAN's bands or a semimetal's gap on the k-mesh. They aren't statistical, and leave out the method's own error."}, "search": ["the learned potential PET-MAD, with D3's dispersion, relaxed 32 placings of 2 pairs of endings, and has a work of separation of 0.98 J/m² for this one", "SrCuAs(0001) is made neutral by a partly filled outer plane, and ends, before relaxing and in 2 cells of its face, in Sr, Cu₂As₂ at 2.1 Å", "Zr₃Al₃C₅ ends, before relaxing and in one cell of its face, in AlC, Al at 2.0 Å, C at 2.7 Å"], "other_endings": ["in the same DFT with Zr₃Al₃C₅ ending in Al, C at 0.7 Å, Zr at 2.3 Å, which ranks 0.17 J/m² behind: electron barrier 0.75 eV, hole barrier −0.23 eV, dipole +1.45 eV and work of separation 0.81 J/m², with a bare work function of 3.72 eV for Zr₃Al₃C₅ and Al–Sr nearest across (its joined cell's furthest atom, of Sr, moved 0.21 Å; less sure, for charge in r²SCAN's own bands, a negative barrier and states deep in a bare slab's gap)"], "bonding": "shortest distance across 2.80 Å (C–Sr, the film's atom first); contacts within 1.17 times their covalent radii and 0.7 Å of both atoms' shortest: C–Sr 6.4 per nm² at 2.80–3.10 Å, Al–Sr 6.4 per nm² at 2.81–3.22 Å", "structure": {"cell_A": [[-8.484, 0.0, 0.0], [4.242, -7.347, 0.0], [0.0, 0.0, 53.76]], "symbols": "Sr Cu As Cu As Sr Sr Cu As Cu As Sr Sr Cu As Cu As Sr Sr Cu As Cu As Sr Sr Cu As Cu As Sr Sr Cu As Cu As Sr Sr Cu As Cu As Sr Sr Cu As Cu As Sr Sr Cu As Cu As Sr Sr Cu As Cu As Sr Sr Cu As Cu As Sr Sr Cu As Cu As Sr Al C Zr C Zr C Zr C Al Al C Al C Zr C Zr C Zr C Al Al C Al C Zr C Zr C Zr C Al Al C Al C Zr C Zr C Zr C Al Al C Al C Zr C Zr C Zr C Al Al C Al C Zr C Zr C Zr C Al Al C Al C Zr C Zr C Zr C Al Al C", "substrate_atoms": 72, "positions_from_the_learned_potential_A": [[-6.3, -3.64, 7.16], [-2.18, -1.26, 8.85], [-0.03, -2.46, 8.84], [-4.19, -4.87, 8.99], [-2.11, -6.12, 8.98], [2.11, -3.68, 11.06], [-2.11, -3.67, 11.02], [-0.0, -2.45, 13.15], [-2.12, -1.22, 13.15], [-2.12, -6.12, 13.15], [-4.24, -4.9, 13.15], [2.12, -3.67, 15.28], [-2.12, -3.67, 15.28], [-2.12, -1.22, 17.41], [-0.0, -2.45, 17.41], [-4.24, -4.9, 17.41], [-2.12, -6.12, 17.41], [2.12, -3.67, 19.54], [-2.12, -3.67, 19.54], [-0.0, -2.45, 21.66], [-2.12, -1.22, 21.66], [-2.12, -6.12, 21.66], [-4.24, -4.9, 21.66], [2.12, -3.67, 23.79], [-2.12, -3.67, 23.79], [-2.12, -1.22, 25.92], [-0.0, -2.45, 25.92], [-4.24, -4.9, 25.92], [-2.12, -6.12, 25.92], [2.11, -3.69, 28.1], [-2.11, -3.67, 28.07], [0.04, -2.42, 30.2], [-2.13, -1.21, 30.18], [-2.17, -6.14, 30.11], [-4.25, -4.9, 30.17], [-2.06, -3.66, 32.07], [-4.18, -7.31, 7.16], [-0.06, -4.93, 8.85], [2.1, -6.14, 8.84], [-6.31, -1.19, 8.99], [-4.24, -2.44, 8.98], [-0.01, -0.01, 11.06], [0.01, -7.34, 11.02], [2.12, -6.12, 13.15], [-0.0, -4.9, 13.15], [-4.24, -2.45, 13.15], [-6.36, -1.22, 13.15], [0.0, 0.0, 15.28], [-4.24, -0.0, 15.28], [-0.0, -4.9, 17.41], [2.12, -6.12, 17.41], [-6.36, -1.22, 17.41], [-4.24, -2.45, 17.41], [0.0, 0.0, 19.54], [-4.24, -0.0, 19.54], [2.12, -6.12, 21.66], [-0.0, -4.9, 21.66], [-4.24, -2.45, 21.66], [-6.36, -1.22, 21.66], [0.0, 0.0, 23.79], [-4.24, -0.0, 23.79], [-0.0, -4.9, 25.92], [2.12, -6.12, 25.92], [-6.36, -1.22, 25.92], [-4.24, -2.45, 25.92], [4.22, -7.35, 28.1], [0.01, -7.34, 28.07], [2.17, -6.1, 30.25], [0.02, -4.9, 30.16], [-4.29, -2.48, 30.12], [-6.37, -1.23, 30.08], [-4.35, -0.05, 32.12], [-4.74, -4.64, 46.6], [2.53, -6.04, 46.05], [-4.14, -6.39, 44.3], [-4.75, -4.64, 43.03], [2.53, -6.04, 41.61], [-4.14, -6.39, 40.2], [-4.74, -4.64, 38.87], [2.53, -6.03, 37.44], [-4.17, -6.44, 36.55], [2.54, -6.04, 34.27], [-4.17, -6.47, 34.59], [-2.32, -6.74, 46.6], [-7.77, -0.79, 46.05], [-5.96, -1.14, 44.3], [-2.32, -6.74, 43.03], [-7.77, -0.79, 41.61], [-5.96, -1.14, 40.2], [-2.32, -6.74, 38.86], [-7.78, -0.81, 37.42], [-6.03, -1.22, 36.53], [-7.76, -0.82, 34.21], [-5.94, -1.15, 34.53], [-1.71, -3.59, 46.6], [-2.92, -4.99, 46.05], [-1.11, -5.34, 44.3], [-1.72, -3.59, 43.03], [-2.93, -4.99, 41.61], [-1.11, -5.34, 40.2], [-1.72, -3.58, 38.88], [-2.95, -4.98, 37.35], [-1.12, -5.24, 36.55], [-2.99, -5.05, 34.54], [-1.13, -5.32, 34.52], [-4.14, -1.49, 46.6], [-5.35, -2.89, 46.05], [-3.53, -3.24, 44.3], [-4.14, -1.49, 43.03], [-5.35, -2.89, 41.61], [-3.53, -3.24, 40.2], [-4.14, -1.49, 38.87], [-5.35, -2.9, 37.41], [-3.56, -3.22, 36.51], [-5.35, -2.9, 34.25], [-3.51, -3.24, 34.48], [0.71, -5.69, 46.6], [-0.5, -7.09, 46.05], [-2.93, -0.09, 44.3], [0.71, -5.69, 43.03], [-0.5, -7.09, 41.61], [-2.93, -0.09, 40.2], [0.71, -5.68, 38.88], [-0.52, -7.08, 37.24], [-2.86, -0.06, 36.56], [-0.55, -7.06, 34.87], [-2.97, -0.04, 34.56], [1.32, -2.54, 46.6], [0.11, -3.94, 46.05], [1.92, -4.29, 44.3], [1.31, -2.54, 43.03], [0.1, -3.94, 41.61], [1.92, -4.29, 40.2], [1.31, -2.55, 38.89], [0.12, -3.93, 37.4], [1.95, -4.3, 36.53], [0.16, -3.97, 34.37], [1.96, -4.3, 34.57], [-1.11, -0.44, 46.6], [-2.32, -1.84, 46.05], [-0.5, -2.19, 44.3], [-1.11, -0.44, 43.03], [-2.32, -1.84, 41.61], [-0.5, -2.19, 40.2], [-1.11, -0.45, 38.89], [-2.31, -1.84, 37.35], [-0.47, -2.19, 36.51], [-2.32, -1.78, 34.49], [-0.5, -2.22, 34.48]], "relaxed_positions_A": [[-6.3, -3.64, 7.16], [-2.18, -1.26, 8.85], [-0.03, -2.46, 8.84], [-4.19, -4.87, 8.99], [-2.11, -6.12, 8.98], [2.11, -3.68, 11.06], [-2.11, -3.67, 11.02], [0.0, -2.45, 13.15], [-2.12, -1.22, 13.15], [-2.12, -6.12, 13.15], [-4.24, -4.9, 13.15], [2.12, -3.67, 15.28], [-2.12, -3.67, 15.28], [-2.12, -1.22, 17.41], [0.0, -2.45, 17.41], [-4.24, -4.9, 17.41], [-2.12, -6.12, 17.41], [2.12, -3.67, 19.54], [-2.12, -3.67, 19.54], [0.0, -2.45, 21.66], [-2.12, -1.22, 21.66], [-2.12, -6.12, 21.66], [-4.24, -4.9, 21.66], [2.12, -3.67, 23.79], [-2.12, -3.67, 23.79], [-2.12, -1.22, 25.92], [0.0, -2.45, 25.92], [-4.24, -4.9, 25.92], [-2.12, -6.12, 25.92], [2.12, -3.68, 28.1], [-2.11, -3.67, 28.08], [0.02, -2.38, 30.25], [-2.11, -1.21, 30.19], [-2.19, -6.14, 30.15], [-4.22, -4.9, 30.16], [-2.06, -3.66, 32.13], [-4.18, -7.31, 7.16], [-0.06, -4.93, 8.85], [2.1, -6.14, 8.84], [-6.31, -1.19, 8.99], [-4.24, -2.44, 8.98], [-0.01, -0.01, 11.06], [0.01, -7.34, 11.02], [2.12, -6.12, 13.15], [0.0, -4.9, 13.15], [-4.24, -2.45, 13.15], [-6.36, -1.22, 13.15], [0.0, 0.0, 15.28], [-4.24, 0.0, 15.28], [0.0, -4.9, 17.41], [2.12, -6.12, 17.41], [-6.36, -1.22, 17.41], [-4.24, -2.45, 17.41], [0.0, 0.0, 19.54], [-4.24, 0.0, 19.54], [2.12, -6.12, 21.66], [0.0, -4.9, 21.66], [-4.24, -2.45, 21.66], [-6.36, -1.22, 21.66], [0.0, 0.0, 23.79], [-4.24, 0.0, 23.79], [0.0, -4.9, 25.92], [2.12, -6.12, 25.92], [-6.36, -1.22, 25.92], [-4.24, -2.45, 25.92], [4.23, -7.34, 28.1], [0.02, -7.35, 28.08], [2.14, -6.07, 30.3], [0.03, -4.9, 30.16], [-4.31, -2.47, 30.17], [-6.36, -1.24, 30.11], [-4.36, -0.04, 32.19], [-4.75, -4.64, 46.65], [2.52, -6.04, 46.09], [-4.15, -6.39, 44.35], [-4.75, -4.64, 43.08], [2.52, -6.04, 41.66], [-4.15, -6.39, 40.24], [-4.75, -4.64, 38.92], [2.54, -6.04, 37.5], [-4.17, -6.45, 36.6], [2.55, -6.05, 34.33], [-4.16, -6.47, 34.66], [-2.32, -6.74, 46.65], [-7.78, -0.79, 46.09], [-5.97, -1.14, 44.35], [-2.33, -6.74, 43.08], [-7.78, -0.79, 41.66], [-5.96, -1.14, 40.24], [-2.33, -6.74, 38.91], [-7.78, -0.81, 37.48], [-6.04, -1.24, 36.57], [-7.76, -0.82, 34.26], [-5.94, -1.15, 34.58], [-1.72, -3.59, 46.65], [-2.93, -4.99, 46.09], [-1.12, -5.34, 44.35], [-1.72, -3.59, 43.08], [-2.93, -4.99, 41.66], [-1.12, -5.34, 40.24], [-1.73, -3.58, 38.92], [-2.95, -4.98, 37.41], [-1.12, -5.23, 36.6], [-2.98, -5.06, 34.6], [-1.12, -5.32, 34.56], [-4.14, -1.49, 46.65], [-5.35, -2.89, 46.09], [-3.54, -3.24, 44.35], [-4.15, -1.49, 43.08], [-5.36, -2.89, 41.66], [-3.54, -3.24, 40.24], [-4.15, -1.49, 38.91], [-5.35, -2.9, 37.47], [-3.57, -3.22, 36.56], [-5.34, -2.91, 34.3], [-3.5, -3.25, 34.53], [0.71, -5.69, 46.65], [-0.51, -7.09, 46.09], [-2.94, -0.09, 44.35], [0.7, -5.69, 43.08], [-0.51, -7.09, 41.66], [-2.93, -0.09, 40.24], [0.7, -5.68, 38.92], [-0.52, -7.09, 37.29], [-2.84, -0.07, 36.6], [-0.54, -7.07, 34.95], [-2.96, -0.05, 34.61], [1.31, -2.54, 46.65], [0.1, -3.94, 46.09], [1.91, -4.29, 44.35], [1.31, -2.54, 43.08], [0.1, -3.94, 41.66], [1.91, -4.29, 40.24], [1.31, -2.54, 38.93], [0.12, -3.93, 37.46], [1.95, -4.31, 36.59], [0.18, -3.97, 34.42], [1.97, -4.31, 34.64], [-1.11, -0.44, 46.65], [-2.32, -1.84, 46.09], [-0.51, -2.19, 44.35], [-1.12, -0.44, 43.08], [-2.33, -1.84, 41.66], [-0.51, -2.19, 40.24], [-1.11, -0.44, 38.94], [-2.31, -1.85, 37.41], [-0.47, -2.2, 36.55], [-2.31, -1.79, 34.55], [-0.5, -2.23, 34.54]], "largest_force_eV_per_A": 0.027}, "notes_on_the_results": {"warnings": ["Alone, the slab of SrCuAs has states deep in its gap, as a face that isn't fully reconstructed does. Its bare levels, the dipole and the work may therefore be far from a real surface's, and so may the line-up where the crystals hardly bond.", "The Fermi level has reached r²SCAN's own valence band, whose carriers hold it back, so the barriers are less sure. The edges are read just behind the relaxed atoms.", "A negative barrier's size isn't reliable, since the edges were corrected after the charge had settled, and the k-mesh misses the band's extremum. It means that there is little or no barrier, and that the other is about the gap.", "Zr₃Al₃C₅ has few states at its Fermi level, which its faces, strain or doping can therefore move, and it's calculated without spin–orbit coupling."]}, "run_times": ["structure search with the learned potential PET-MAD and D3 (149 atoms): 293 s on 16 vCPUs (AMD EPYC).", "r²SCAN+rVV10 potentials and edges of a bulk crystal in our DFT code (6 atoms): 8 s on 16 vCPUs (AMD EPYC).", "HSE06 band edges of a bulk crystal in our DFT code (6 atoms): 10 s on 16 vCPUs (AMD EPYC).", "r²SCAN+rVV10 relaxation of a slab in our DFT code, 3 runs (72 to 149 atoms): 297 to 2,067 s each on 16 vCPUs (AMD EPYC).", "r²SCAN+rVV10 single point of a slab in our DFT code, 2 runs (149 atoms): 1,484 to 2,263 s each on 60 vCPUs (AMD EPYC).", "r²SCAN+rVV10 single point of a slab in our DFT code (72 atoms): 1,385 s on 16 vCPUs (AMD EPYC).", "r²SCAN+rVV10 relaxation of a slab in our DFT code, 2 runs (77 atoms): 45 to 50 s each on 16 vCPUs (AMD EPYC).", "r²SCAN+rVV10 single point of a slab in our DFT code, 2 runs (77 atoms): 69 to 88 s each on 16 vCPUs (AMD EPYC)."]}